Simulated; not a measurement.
{"formula": "Cs2TeAt6", "space_group": "Fm-3m", "property": "electric field gradients and quadrupole couplings", "method": {"name": "r²SCAN+rVV10", "program": "dft", "known_error": "In our tests on 74 crystals, 83 quadrupole couplings of various elements lay typically 10% from the measured ones, and within 25% four times in five, though small ones can be far off."}, "notes": ["The gradients are for atoms at rest. Vzz is the tensor's principal value of largest size.", "Spin–orbit coupling is left out, which can move the gradients at and beside Te and At. In our tests it moved some heavy elements' by next to nothing, and Bi's in Bi₂Se₃ by over half.", "We haven't compared a gradient at At with measurement, so the known error doesn't cover it.", "The remaining notes are on the crystal's structure and ground state.", "Nearly all the compounds of At from which the hull is built are copies of like elements' compounds, so a missing competing phase is likelier than usual.", "Spin–orbit coupling, left out unless a result names it, is strong in At. In our r²SCAN tests it raised four astatides' formation energies by 0.2 eV per At atom, lowered KAtF₄'s by as much, and narrowed the astatides' gaps by up to 0.9 eV.", "The ground state's two gaps alone don't show whether spin–orbit coupling has inverted the bands.", "Without spin–orbit coupling, a narrow gap in r²SCAN+rVV10 of a compound of Sb, Te, Hg or Tl can be too wide as well as too narrow.", "With spin–orbit coupling a gap in r²SCAN+rVV10 is usually too narrow, unless the bands are inverted, so it needn't be nearer the real one than the gap without."], "structure": {"cell": {"a": 11.951}, "sites": [["Cs", "8c", 0.25, 0.25, 0.25], ["Te", "4a", 0, 0, 0], ["At", "24e", 0.255, 0, 0]], "relaxed_in": "r²SCAN+rVV10", "starting_structure": "a guess, made by putting other elements into another crystal's structure, with its cell estimated from like compounds, by learned potentials and a fit to DFT's volumes"}, "values": {"sites": {"Cs": {"Vzz_1e21_V_per_m2": 0.0}, "Te": {"Vzz_1e21_V_per_m2": 0.0}, "At": {"Vzz_1e21_V_per_m2": 138, "asymmetry": 0.0, "Vzz_axis": "along ⟨100⟩ (towards a neighbouring Te)"}}}, "ground_state": {"method": "r²SCAN+rVV10", "program": "dft", "energy_above_hull_meV_per_atom": 0, "magnetic_order": "none"}, "notes_on_the_results": {"notes": ["Among the atoms of At, Vzz lies along 3 different directions.", "By Löwdin's projections, At's p orbital along the axis of Vzz holds 1.45 electrons, and the two across it 1.87 each on average. These counts move charge from anions to cations, so they compare only between sites with like neighbours, and to about 0.03 electron. In our tests such counts followed large changes of a gradient, but not always those of about 10%."]}, "run_times": {"this_property": ["r²SCAN+rVV10 single point with electric field gradients (9 atoms, 5×5×5 k-mesh): 23 s on 4 vCPUs (Intel Xeon).", "r²SCAN+rVV10 single point (9 atoms, 5×5×5 k-mesh): 29 s on 4 vCPUs (Intel Xeon).", "Together these used 3.5 vCPU-minutes."]}}